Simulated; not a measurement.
{"series": "Thermal ALD on IrAl(110) from Ir(CH2CHCH2)(CO)3", "what_changes": "the co-reactant", "about": "These values are gathered from the members' own records, and the series may have further members that aren't given here. A pair of members is compared in the methods that have both. The methods disagree on it if two put it in opposite orders, each by more than any stated margin, and it's otherwise too close to tell if one is within that margin. Signs are counted likewise. A percentage is null where the mean size is within the margin. Agreement between methods doesn't show that they're right.", "quantities": [{"quantity": "the lowest temperature at which the film grows, limited or not, in K", "methods_and_checks": ["Our own mean-field simulations of thermal ALD on one face of the film, every 25 °C from 50 to 650 °C, with rate constants from plane-wave DFT: rev-vdW-DF2's structures and vibrations, and each functional's single points. Doses are 10 Pa of the precursor for 2 s and 100 Pa of each co-reactant for 10 s. optB88-vdW is close kin to rev-vdW-DF2, and RPBE has no dispersion, which can give a molecule a false barrier to landing. The model has only the film's own surface and buries free carbon only where a quantity says so, so it can miss the decomposition that ends a real window. It assumes that by-products never return, so that an uphill cycle can run, that a dose of Si or B limits itself, and that just one layer of a compound film can react in a cycle, and mixes freely. It also assumes that H and a co-reactant's own species don't crowd the precursor's, though in DFT's layers they do. Many windows rest on that, so a note gives rev-vdW-DF2's value with shared crowding where it differs. Each cycle has its own list of steps, whose choice can change a carbon-bearing precursor's growth hundreds of times, and decide whether there is any. A full layer can jam, since a step's products need their whole size in it, which can give a false lack of growth. Growth can be very sensitive to those sizes: making one residue 7% smaller cut one cycle's a hundredfold, and giving fragments that differ only in H their own sizes, in place of one, moved some onsets by over 200 K, in several functionals alike. Growth counts as the film's where it's near its composition, the precursor doesn't go on depositing with its residues, and no one foreign solid stays favoured, with over one atom a nm² of its foreign elements on the face, through all the doses (in unlimited growth, the precursor's) of the last cycle, or of most of the last ones where they swing. One usually is after some dose, so a real film may be impure. Growth doesn't count as self-limited where a longer dose of the precursor, or of a co-reactant with Al or Zn, was found to raise the deposit steeply, to several layers. All four functionals put every checked deposition from a halide, a carbonyl or RuO4 too far uphill, by about half of its enthalpy's mean size, so a lack of growth, or etching, may be false even where they agree. This model missed our pass mark against published processes (70% of each outcome right, and temperatures within 50 K, better than guessing their median and 75% in order). So did an earlier version, whose cases guided its changes. It ran at its own doses, on flat faces, and is fitted to no case, but wasn't built blind to any. Growth counted, self-limited or not, at any temperature that the paper tried, unless one foreign solid stayed favoured. The figures are rev-vdW-DF2's. Its new cases are too few for a pass. Of 6 processes that grew the metal, it grew it in 3, but all of those are just old cases with one more dose. In 6 that grew an oxide or a nitride, it grew no metal, but nothing else either. For 7 precursors, its temperatures of decomposition were a mean 219 K from the published ones (42% of the absolute temperature; +162 K with its sign), or 120 K (23%; +40 K) if their carbon can become graphite, against 85 K for guessing their median. Many of the published ones are only upper bounds, and one is disputed. On the old cases, which are no test of the changes, it grew the metal in 19 of the 24 that did (RPBE in 4, and rev-vdW-DF2 in 2 if every adsorbate crowds every other), and wrongly in 3 of the 11 that didn't. It was off by 78 K (16%; +58 K) in 18 lowest reported temperatures of growth, against 47 K for guessing, and by 267 K (50%; +255 K) in 8 of decomposition, or 126 K (24%; +37 K) with graphite, against 86 K. Temperatures outside 50 to 650 °C count as those ends, and without graphite 9 of the 15 precursors didn't decompose below 650 °C. Most of the processes that grew the metal burn the ligands of Ru, Rh or Ir, and none confirms the model's growth from a chloride, or of a silicide or an aluminide. The model also missed our pass mark on published processes for Co, Cu, Ni, Pt, W and four nitrides, with no silicide or aluminide among them. They were listed beforehand, but the model was then changed after runs on closely related cycles, and a few weren't calculated. In rev-vdW-DF2 it grew the metal in 13 of 15 that did (7 if every adsorbate crowds every other, and 4 in RPBE), though two of those were only a Cu precursor's own decomposition. The count stayed at 13 until more of nitrogen's steps were added, which made it 14, but that came after these results had been seen, so the gain is no test. It grew the metal in just 2 of 12 more that had been set aside as poorer tests. It grew a conducting nitride in 2 of 10 that did, and only from 450 °C. Of 28 that gave an oxide, another nitride or nothing, it wrongly grew the conductor in 11 (4 with that crowding), and nothing in 14. With O₂ or O₃ as the only co-reactant, all 12 processes of Co, Cu, Ni and W really gave oxides, but it gave the metal in 7. It was off by a mean 122 K (23% of the absolute temperature; +89 K with its sign) in 11 lowest reported temperatures of growth, most of all on the nitrides, against 79 K for guessing their median. In 11 temperatures of decomposition, many only bounds and none on Cu or Ni, it was off by 264 K (51%; +264 K), or 135 K (26%; +84 K) with graphite, against 66 K. Those figures count as 650 °C the 2 that didn't grow below that, and the 7 that didn't decompose (1 with graphite)."], "members": [{"member": "Al(C2H5)3", "note": "None up to 923 K in rev-vdW-DF2, r²SCAN+rVV10, optB88-vdW and RPBE. The cycles already deposit from 798 K in r²SCAN+rVV10 (solid C), and only the favouring of that solid keeps this from counting. How much of it would form wasn't calculated. Any metal from the precursor by itself grows at this compound face's rates, though it would soon cover the face, so such growth may be false. The precursor's carbon has no sink in the model's main runs, so any that stays shuts the face, and limits the growth by assumption. A lack of deposition by the precursor alone, or a window's upper end, is therefore no sign that it's stable. In the other limit, if its carbon can also become graphite with no barrier, which may be too easy, the precursor alone first goes on depositing at 275 °C in rev-vdW-DF2. Only bare C atoms and chains become graphite, so any other fragments can jam the face, and delay that by over 100 K."}, {"member": "Al(CH3)2Cl and then H2", "note": "With shared crowding, 598 K. The cycles already deposit from 423 K in rev-vdW-DF2 (solid C) and 448 K in optB88-vdW (solid C), and only the favouring of that solid keeps this from counting. How much of it would form wasn't calculated. At 300 °C, in most or all of the last cycles, rev-vdW-DF2 favours solid C after Ir(CH2CHCH2)(CO)3, by 1.87 eV an atom; and C after Al(CH3)2Cl, by 1.55 eV an atom. The model keeps such atoms on top, for another dose to remove, so a real film may be less pure, or that solid. Any metal from the precursor by itself grows at this compound face's rates, though it would soon cover the face, so such growth may be false. At 375 to 400 °C in rev-vdW-DF2; 375 to 400 °C in r²SCAN+rVV10; 400 °C in RPBE the deposit rises in step with the precursor's dose, though the precursor alone deposits almost nothing. That run has only the shared steps, and may crowd the precursor's own O, N or Si differently, so either result may be false. The precursor's carbon has no sink in the model's main runs, so any that stays shuts the face, and limits the growth by assumption. A lack of deposition by the precursor alone, or a window's upper end, is therefore no sign that it's stable. In the other limit, if its carbon can also become graphite with no barrier, which may be too easy, the precursor alone first goes on depositing at 275 °C in rev-vdW-DF2. Only bare C atoms and chains become graphite, so any other fragments can jam the face, and delay that by over 100 K. Growth counts as self-limited at 650 °C in optB88-vdW; 625 to 650 °C in RPBE, though it's unlimited at a lower temperature. Only thresholds tell the two apart, so it may still rise in step with the dose.", "rev-vdW-DF2": 448.0, "r²SCAN+rVV10": 473.0, "optB88-vdW": 573.0, "RPBE": 523.0}, {"member": "Al(CH3)3", "note": "None up to 923 K in rev-vdW-DF2, r²SCAN+rVV10, optB88-vdW and RPBE. The cycles already deposit from 573 K in optB88-vdW (solid C), and only the favouring of that solid keeps this from counting. How much of it would form wasn't calculated. Any metal from the precursor by itself grows at this compound face's rates, though it would soon cover the face, so such growth may be false. The precursor's carbon has no sink in the model's main runs, so any that stays shuts the face, and limits the growth by assumption. A lack of deposition by the precursor alone, or a window's upper end, is therefore no sign that it's stable. In the other limit, if its carbon can also become graphite with no barrier, which may be too easy, the precursor alone first goes on depositing at 275 °C in rev-vdW-DF2. Only bare C atoms and chains become graphite, so any other fragments can jam the face, and delay that by over 100 K."}, {"member": "Al(CH3)3 and then H2", "note": "None up to 923 K in optB88-vdW and RPBE. The cycles already deposit from 548 K in rev-vdW-DF2 (solid C), 573 K in optB88-vdW (solid C) and 823 K in RPBE (solid C), and only the favouring of that solid keeps this from counting. How much of it would form wasn't calculated. Any metal from the precursor by itself grows at this compound face's rates, though it would soon cover the face, so such growth may be false. At 375 to 400 °C in r²SCAN+rVV10; 400 °C in RPBE the deposit rises in step with the precursor's dose, though the precursor alone deposits almost nothing. That run has only the shared steps, and may crowd the precursor's own O, N or Si differently, so either result may be false. The precursor's carbon has no sink in the model's main runs, so any that stays shuts the face, and limits the growth by assumption. A lack of deposition by the precursor alone, or a window's upper end, is therefore no sign that it's stable. In the other limit, if its carbon can also become graphite with no barrier, which may be too easy, the precursor alone first goes on depositing at 275 °C in rev-vdW-DF2. Only bare C atoms and chains become graphite, so any other fragments can jam the face, and delay that by over 100 K. Growth counts as self-limited at 375 °C in optB88-vdW, but may not be saturated, since at up to 100 K less the deposit rises steeply with a longer dose. In rev-vdW-DF2 at 350 to 400 °C a dose converts or removes nearly all of the main solid in the one layer within reach, so with a deeper reach it might go on.", "rev-vdW-DF2": 598.0, "r²SCAN+rVV10": 573.0}, {"member": "Al(CH3CH(CH2)CH3)3", "note": "None up to 923 K in rev-vdW-DF2, r²SCAN+rVV10, optB88-vdW and RPBE. The cycles already deposit from 623 K in r²SCAN+rVV10 (solid C) and 573 K in optB88-vdW (solid C), and only the favouring of that solid keeps this from counting. How much of it would form wasn't calculated. Any metal from the precursor by itself grows at this compound face's rates, though it would soon cover the face, so such growth may be false. The precursor's carbon has no sink in the model's main runs, so any that stays shuts the face, and limits the growth by assumption. A lack of deposition by the precursor alone, or a window's upper end, is therefore no sign that it's stable. In the other limit, if its carbon can also become graphite with no barrier, which may be too easy, the precursor alone first goes on depositing at 275 °C in rev-vdW-DF2. Only bare C atoms and chains become graphite, so any other fragments can jam the face, and delay that by over 100 K. Growth counts as self-limited at 300 to 325 °C in r²SCAN+rVV10, though it's unlimited at a lower temperature. Only thresholds tell the two apart, so it may still rise in step with the dose. At 300 to 375 °C in optB88-vdW the cycles don't settle, but swing, and their mean is given. Such swings need the model's uniform layer, and may not be real."}, {"member": "Al(N(CH3)2)3 and then H2", "note": "None up to 923 K in RPBE. With shared crowding, 598 K. The cycles already deposit from 473 K in rev-vdW-DF2 (solid C), 498 K in r²SCAN+rVV10 (solid C) and 473 K in optB88-vdW (solid C), and only the favouring of that solid keeps this from counting. How much of it would form wasn't calculated. At 325 °C rev-vdW-DF2 favours solid C after Ir(CH2CHCH2)(CO)3, by 1.86 eV an atom; and C after Al(N(CH3)2)3, by 1.44 eV an atom. The model keeps such atoms on top, for another dose to remove, so a real film may be less pure, or that solid. Any metal from the precursor by itself grows at this compound face's rates, though it would soon cover the face, so such growth may be false. At 375 to 400 °C in rev-vdW-DF2; 375 to 400 °C in r²SCAN+rVV10; 400 °C in RPBE the deposit rises in step with the precursor's dose, though the precursor alone deposits almost nothing. That run has only the shared steps, and may crowd the precursor's own O, N or Si differently, so either result may be false. The precursor's carbon has no sink in the model's main runs, so any that stays shuts the face, and limits the growth by assumption. A lack of deposition by the precursor alone, or a window's upper end, is therefore no sign that it's stable. In the other limit, if its carbon can also become graphite with no barrier, which may be too easy, the precursor alone first goes on depositing at 275 °C in rev-vdW-DF2. Only bare C atoms and chains become graphite, so any other fragments can jam the face, and delay that by over 100 K. Growth counts as self-limited at 625 to 650 °C in RPBE, though it's unlimited at a lower temperature. Only thresholds tell the two apart, so it may still rise in step with the dose. Such swings need the model's uniform layer, and may not be real.", "rev-vdW-DF2": 548.0, "r²SCAN+rVV10": 573.0, "optB88-vdW": 573.0}, {"member": "AlCl3 and then H2", "note": "None up to 923 K in rev-vdW-DF2, r²SCAN+rVV10, optB88-vdW and RPBE. Any metal from the precursor by itself grows at this compound face's rates, though it would soon cover the face, so such growth may be false. At 350 to 400 °C in rev-vdW-DF2; 375 to 400 °C in r²SCAN+rVV10; 400 °C in RPBE the deposit rises in step with the precursor's dose, though the precursor alone deposits almost nothing. That run has only the shared steps, and may crowd the precursor's own O, N or Si differently, so either result may be false. The precursor's carbon has no sink in the model's main runs, so any that stays shuts the face, and limits the growth by assumption. A lack of deposition by the precursor alone, or a window's upper end, is therefore no sign that it's stable. In the other limit, if its carbon can also become graphite with no barrier, which may be too easy, the precursor alone first goes on depositing at 275 °C in rev-vdW-DF2. Only bare C atoms and chains become graphite, so any other fragments can jam the face, and delay that by over 100 K. Growth counts as self-limited at 650 °C in optB88-vdW; 625 to 650 °C in RPBE, though it's unlimited at a lower temperature. Only thresholds tell the two apart, so it may still rise in step with the dose."}, {"member": "AlH(CH3)2", "note": "None up to 923 K in rev-vdW-DF2, r²SCAN+rVV10, optB88-vdW and RPBE. The cycles already deposit from 773 K in r²SCAN+rVV10 (solid C), and only the favouring of that solid keeps this from counting. How much of it would form wasn't calculated. Any metal from the precursor by itself grows at this compound face's rates, though it would soon cover the face, so such growth may be false. The precursor's carbon has no sink in the model's main runs, so any that stays shuts the face, and limits the growth by assumption. A lack of deposition by the precursor alone, or a window's upper end, is therefore no sign that it's stable. In the other limit, if its carbon can also become graphite with no barrier, which may be too easy, the precursor alone first goes on depositing at 275 °C in rev-vdW-DF2. Only bare C atoms and chains become graphite, so any other fragments can jam the face, and delay that by over 100 K."}, {"member": "AlH3(N(CH3)3)", "note": "None up to 923 K in rev-vdW-DF2, r²SCAN+rVV10, optB88-vdW and RPBE. Any metal from the precursor by itself grows at this compound face's rates, though it would soon cover the face, so such growth may be false. The precursor's carbon has no sink in the model's main runs, so any that stays shuts the face, and limits the growth by assumption. A lack of deposition by the precursor alone, or a window's upper end, is therefore no sign that it's stable. In the other limit, if its carbon can also become graphite with no barrier, which may be too easy, the precursor alone first goes on depositing at 275 °C in rev-vdW-DF2. Only bare C atoms and chains become graphite, so any other fragments can jam the face, and delay that by over 100 K. In rev-vdW-DF2 at 300 to 400 °C a dose converts or removes nearly all of the main solid in the one layer within reach, so with a deeper reach it might go on."}, {"member": "AlI3 and then H2", "note": "With shared crowding, 548 K. The cycles already deposit from 373 K in rev-vdW-DF2 (solid Al2O3), 448 K in r²SCAN+rVV10 (solid Al2O3) and 398 K in optB88-vdW (solid Al2O3), and only the favouring of that solid keeps this from counting. How much of it would form wasn't calculated. At 275 °C rev-vdW-DF2 favours solid C after Ir(CH2CHCH2)(CO)3, by 1.91 eV an atom; and C after AlI3, by 1.35 eV an atom. The model keeps such atoms on top, for another dose to remove, so a real film may be less pure, or that solid. Any metal from the precursor by itself grows at this compound face's rates, though it would soon cover the face, so such growth may be false. At 350 to 400 °C in rev-vdW-DF2; 375 to 400 °C in r²SCAN+rVV10; 400 °C in RPBE the deposit rises in step with the precursor's dose, though the precursor alone deposits almost nothing. That run has only the shared steps, and may crowd the precursor's own O, N or Si differently, so either result may be false. The precursor's carbon has no sink in the model's main runs, so any that stays shuts the face, and limits the growth by assumption. A lack of deposition by the precursor alone, or a window's upper end, is therefore no sign that it's stable. In the other limit, if its carbon can also become graphite with no barrier, which may be too easy, the precursor alone first goes on depositing at 275 °C in rev-vdW-DF2. Only bare C atoms and chains become graphite, so any other fragments can jam the face, and delay that by over 100 K. Growth counts as self-limited at 650 °C in optB88-vdW; 625 to 650 °C in RPBE, though it's unlimited at a lower temperature. Only thresholds tell the two apart, so it may still rise in step with the dose.", "rev-vdW-DF2": 423.0, "r²SCAN+rVV10": 473.0, "optB88-vdW": 448.0, "RPBE": 448.0}], "agreement": {"margin": 25.0, "all methods but RPBE": {"on_each_member's_sign": {"agree": 4, "disagree": 0}, "on_each_pair's_order": {"agree": 3, "disagree": 0, "too_close_to_tell": 3}}, "all methods": {"on_each_member's_sign": {"agree": 4, "disagree": 0}, "on_each_pair's_order": {"agree": 3, "disagree": 0, "too_close_to_tell": 3}}, "r²SCAN+rVV10 against rev-vdW-DF2": {"on_each_member's_sign": {"agree": 4, "disagree": 0}, "on_each_pair's_order": {"agree": 4, "disagree": 0, "too_close_to_tell": 2}, "mean_difference": 18.8, "mean_absolute_difference_as_percent_of_the_mean_size": 6.2, "mean_absolute_difference_in_changes_between_members_as_percent_of_their_mean_size": 36.0}, "optB88-vdW against rev-vdW-DF2": {"on_each_member's_sign": {"agree": 3, "disagree": 0}, "on_each_pair's_order": {"agree": 1, "disagree": 0, "too_close_to_tell": 2}, "mean_difference": 58.3, "mean_absolute_difference_as_percent_of_the_mean_size": 12.3, "mean_absolute_difference_in_changes_between_members_as_percent_of_their_mean_size": 80.0}, "RPBE against rev-vdW-DF2": {"on_each_member's_sign": {"agree": 2, "disagree": 0}, "on_each_pair's_order": {"agree": 0, "disagree": 0, "too_close_to_tell": 1}, "mean_difference": 50.0, "mean_absolute_difference_as_percent_of_the_mean_size": 11.5, "mean_absolute_difference_in_changes_between_members_as_percent_of_their_mean_size": null}}}, {"quantity": "the width of the film's window of self-limited growth up to 400 °C, in K (25 for each temperature in it)", "methods_and_checks": ["Our own mean-field simulations of thermal ALD on one face of the film, every 25 °C from 50 to 650 °C, with rate constants from plane-wave DFT: rev-vdW-DF2's structures and vibrations, and each functional's single points. Doses are 10 Pa of the precursor for 2 s and 100 Pa of each co-reactant for 10 s. optB88-vdW is close kin to rev-vdW-DF2, and RPBE has no dispersion, which can give a molecule a false barrier to landing. The model has only the film's own surface and buries free carbon only where a quantity says so, so it can miss the decomposition that ends a real window. It assumes that by-products never return, so that an uphill cycle can run, that a dose of Si or B limits itself, and that just one layer of a compound film can react in a cycle, and mixes freely. It also assumes that H and a co-reactant's own species don't crowd the precursor's, though in DFT's layers they do. Many windows rest on that, so a note gives rev-vdW-DF2's value with shared crowding where it differs. Each cycle has its own list of steps, whose choice can change a carbon-bearing precursor's growth hundreds of times, and decide whether there is any. A full layer can jam, since a step's products need their whole size in it, which can give a false lack of growth. Growth can be very sensitive to those sizes: making one residue 7% smaller cut one cycle's a hundredfold, and giving fragments that differ only in H their own sizes, in place of one, moved some onsets by over 200 K, in several functionals alike. Growth counts as the film's where it's near its composition, the precursor doesn't go on depositing with its residues, and no one foreign solid stays favoured, with over one atom a nm² of its foreign elements on the face, through all the doses (in unlimited growth, the precursor's) of the last cycle, or of most of the last ones where they swing. One usually is after some dose, so a real film may be impure. Growth doesn't count as self-limited where a longer dose of the precursor, or of a co-reactant with Al or Zn, was found to raise the deposit steeply, to several layers. All four functionals put every checked deposition from a halide, a carbonyl or RuO4 too far uphill, by about half of its enthalpy's mean size, so a lack of growth, or etching, may be false even where they agree. This model missed our pass mark against published processes (70% of each outcome right, and temperatures within 50 K, better than guessing their median and 75% in order). So did an earlier version, whose cases guided its changes. It ran at its own doses, on flat faces, and is fitted to no case, but wasn't built blind to any. Growth counted, self-limited or not, at any temperature that the paper tried, unless one foreign solid stayed favoured. The figures are rev-vdW-DF2's. Its new cases are too few for a pass. Of 6 processes that grew the metal, it grew it in 3, but all of those are just old cases with one more dose. In 6 that grew an oxide or a nitride, it grew no metal, but nothing else either. For 7 precursors, its temperatures of decomposition were a mean 219 K from the published ones (42% of the absolute temperature; +162 K with its sign), or 120 K (23%; +40 K) if their carbon can become graphite, against 85 K for guessing their median. Many of the published ones are only upper bounds, and one is disputed. On the old cases, which are no test of the changes, it grew the metal in 19 of the 24 that did (RPBE in 4, and rev-vdW-DF2 in 2 if every adsorbate crowds every other), and wrongly in 3 of the 11 that didn't. It was off by 78 K (16%; +58 K) in 18 lowest reported temperatures of growth, against 47 K for guessing, and by 267 K (50%; +255 K) in 8 of decomposition, or 126 K (24%; +37 K) with graphite, against 86 K. Temperatures outside 50 to 650 °C count as those ends, and without graphite 9 of the 15 precursors didn't decompose below 650 °C. Most of the processes that grew the metal burn the ligands of Ru, Rh or Ir, and none confirms the model's growth from a chloride, or of a silicide or an aluminide. The model also missed our pass mark on published processes for Co, Cu, Ni, Pt, W and four nitrides, with no silicide or aluminide among them. They were listed beforehand, but the model was then changed after runs on closely related cycles, and a few weren't calculated. In rev-vdW-DF2 it grew the metal in 13 of 15 that did (7 if every adsorbate crowds every other, and 4 in RPBE), though two of those were only a Cu precursor's own decomposition. The count stayed at 13 until more of nitrogen's steps were added, which made it 14, but that came after these results had been seen, so the gain is no test. It grew the metal in just 2 of 12 more that had been set aside as poorer tests. It grew a conducting nitride in 2 of 10 that did, and only from 450 °C. Of 28 that gave an oxide, another nitride or nothing, it wrongly grew the conductor in 11 (4 with that crowding), and nothing in 14. With O₂ or O₃ as the only co-reactant, all 12 processes of Co, Cu, Ni and W really gave oxides, but it gave the metal in 7. It was off by a mean 122 K (23% of the absolute temperature; +89 K with its sign) in 11 lowest reported temperatures of growth, most of all on the nitrides, against 79 K for guessing their median. In 11 temperatures of decomposition, many only bounds and none on Cu or Ni, it was off by 264 K (51%; +264 K), or 135 K (26%; +84 K) with graphite, against 66 K. Those figures count as 650 °C the 2 that didn't grow below that, and the 7 that didn't decompose (1 with graphite)."], "members": [{"member": "Al(C2H5)3", "note": "Any metal from the precursor by itself grows at this compound face's rates, though it would soon cover the face, so such growth may be false. The precursor's carbon has no sink in the model's main runs, so any that stays shuts the face, and limits the growth by assumption. A lack of deposition by the precursor alone, or a window's upper end, is therefore no sign that it's stable. In the other limit, if its carbon can also become graphite with no barrier, which may be too easy, the precursor alone first goes on depositing at 275 °C in rev-vdW-DF2. Only bare C atoms and chains become graphite, so any other fragments can jam the face, and delay that by over 100 K.", "rev-vdW-DF2": 0.0, "r²SCAN+rVV10": 0.0, "optB88-vdW": 0.0, "RPBE": 0.0}, {"member": "Al(CH3)2Cl and then H2", "note": "With shared crowding, 25 K. The precursor's own deposition leaves 100 K of rev-vdW-DF2's window if its carbon can also become graphite with no barrier. At 300 °C, in most or all of the last cycles, rev-vdW-DF2 favours solid C after Ir(CH2CHCH2)(CO)3, by 1.87 eV an atom; and C after Al(CH3)2Cl, by 1.55 eV an atom. The model keeps such atoms on top, for another dose to remove, so a real film may be less pure, or that solid. Any metal from the precursor by itself grows at this compound face's rates, though it would soon cover the face, so such growth may be false. At 375 to 400 °C in rev-vdW-DF2; 375 to 400 °C in r²SCAN+rVV10; 400 °C in RPBE the deposit rises in step with the precursor's dose, though the precursor alone deposits almost nothing. That run has only the shared steps, and may crowd the precursor's own O, N or Si differently, so either result may be false. The precursor's carbon has no sink in the model's main runs, so any that stays shuts the face, and limits the growth by assumption. A lack of deposition by the precursor alone, or a window's upper end, is therefore no sign that it's stable. In the other limit, if its carbon can also become graphite with no barrier, which may be too easy, the precursor alone first goes on depositing at 275 °C in rev-vdW-DF2. Only bare C atoms and chains become graphite, so any other fragments can jam the face, and delay that by over 100 K. Growth counts as self-limited at 650 °C in optB88-vdW; 625 to 650 °C in RPBE, though it's unlimited at a lower temperature. Only thresholds tell the two apart, so it may still rise in step with the dose.", "rev-vdW-DF2": 175.0, "r²SCAN+rVV10": 175.0, "optB88-vdW": 100.0, "RPBE": 150.0}, {"member": "Al(CH3)3", "note": "Any metal from the precursor by itself grows at this compound face's rates, though it would soon cover the face, so such growth may be false. The precursor's carbon has no sink in the model's main runs, so any that stays shuts the face, and limits the growth by assumption. A lack of deposition by the precursor alone, or a window's upper end, is therefore no sign that it's stable. In the other limit, if its carbon can also become graphite with no barrier, which may be too easy, the precursor alone first goes on depositing at 275 °C in rev-vdW-DF2. Only bare C atoms and chains become graphite, so any other fragments can jam the face, and delay that by over 100 K.", "rev-vdW-DF2": 0.0, "r²SCAN+rVV10": 0.0, "optB88-vdW": 0.0, "RPBE": 0.0}, {"member": "Al(CH3)3 and then H2", "note": "With shared crowding, 25 K. Any metal from the precursor by itself grows at this compound face's rates, though it would soon cover the face, so such growth may be false. At 375 to 400 °C in r²SCAN+rVV10; 400 °C in RPBE the deposit rises in step with the precursor's dose, though the precursor alone deposits almost nothing. That run has only the shared steps, and may crowd the precursor's own O, N or Si differently, so either result may be false. The precursor's carbon has no sink in the model's main runs, so any that stays shuts the face, and limits the growth by assumption. A lack of deposition by the precursor alone, or a window's upper end, is therefore no sign that it's stable. In the other limit, if its carbon can also become graphite with no barrier, which may be too easy, the precursor alone first goes on depositing at 275 °C in rev-vdW-DF2. Only bare C atoms and chains become graphite, so any other fragments can jam the face, and delay that by over 100 K. Growth counts as self-limited at 375 °C in optB88-vdW, but may not be saturated, since at up to 100 K less the deposit rises steeply with a longer dose. In rev-vdW-DF2 at 350 to 400 °C a dose converts or removes nearly all of the main solid in the one layer within reach, so with a deeper reach it might go on.", "rev-vdW-DF2": 0.0, "r²SCAN+rVV10": 75.0, "optB88-vdW": 0.0, "RPBE": 0.0}, {"member": "Al(CH3CH(CH2)CH3)3", "note": "Any metal from the precursor by itself grows at this compound face's rates, though it would soon cover the face, so such growth may be false. The precursor's carbon has no sink in the model's main runs, so any that stays shuts the face, and limits the growth by assumption. A lack of deposition by the precursor alone, or a window's upper end, is therefore no sign that it's stable. In the other limit, if its carbon can also become graphite with no barrier, which may be too easy, the precursor alone first goes on depositing at 275 °C in rev-vdW-DF2. Only bare C atoms and chains become graphite, so any other fragments can jam the face, and delay that by over 100 K. Growth counts as self-limited at 300 to 325 °C in r²SCAN+rVV10, though it's unlimited at a lower temperature. Only thresholds tell the two apart, so it may still rise in step with the dose. At 300 to 375 °C in optB88-vdW the cycles don't settle, but swing, and their mean is given. Such swings need the model's uniform layer, and may not be real.", "rev-vdW-DF2": 0.0, "r²SCAN+rVV10": 0.0, "optB88-vdW": 0.0, "RPBE": 0.0}, {"member": "Al(N(CH3)2)3 and then H2", "note": "With shared crowding, 25 K. The precursor's own deposition leaves 25 K of rev-vdW-DF2's window if its carbon can also become graphite with no barrier. At 325 °C rev-vdW-DF2 favours solid C after Ir(CH2CHCH2)(CO)3, by 1.86 eV an atom; and C after Al(N(CH3)2)3, by 1.44 eV an atom. The model keeps such atoms on top, for another dose to remove, so a real film may be less pure, or that solid. Any metal from the precursor by itself grows at this compound face's rates, though it would soon cover the face, so such growth may be false. At 375 to 400 °C in rev-vdW-DF2; 375 to 400 °C in r²SCAN+rVV10; 400 °C in RPBE the deposit rises in step with the precursor's dose, though the precursor alone deposits almost nothing. That run has only the shared steps, and may crowd the precursor's own O, N or Si differently, so either result may be false. The precursor's carbon has no sink in the model's main runs, so any that stays shuts the face, and limits the growth by assumption. A lack of deposition by the precursor alone, or a window's upper end, is therefore no sign that it's stable. In the other limit, if its carbon can also become graphite with no barrier, which may be too easy, the precursor alone first goes on depositing at 275 °C in rev-vdW-DF2. Only bare C atoms and chains become graphite, so any other fragments can jam the face, and delay that by over 100 K. Growth counts as self-limited at 625 to 650 °C in RPBE, though it's unlimited at a lower temperature. Only thresholds tell the two apart, so it may still rise in step with the dose. Such swings need the model's uniform layer, and may not be real.", "rev-vdW-DF2": 100.0, "r²SCAN+rVV10": 75.0, "optB88-vdW": 75.0, "RPBE": 0.0}, {"member": "AlCl3 and then H2", "note": "Any metal from the precursor by itself grows at this compound face's rates, though it would soon cover the face, so such growth may be false. At 350 to 400 °C in rev-vdW-DF2; 375 to 400 °C in r²SCAN+rVV10; 400 °C in RPBE the deposit rises in step with the precursor's dose, though the precursor alone deposits almost nothing. That run has only the shared steps, and may crowd the precursor's own O, N or Si differently, so either result may be false. The precursor's carbon has no sink in the model's main runs, so any that stays shuts the face, and limits the growth by assumption. A lack of deposition by the precursor alone, or a window's upper end, is therefore no sign that it's stable. In the other limit, if its carbon can also become graphite with no barrier, which may be too easy, the precursor alone first goes on depositing at 275 °C in rev-vdW-DF2. Only bare C atoms and chains become graphite, so any other fragments can jam the face, and delay that by over 100 K. Growth counts as self-limited at 650 °C in optB88-vdW; 625 to 650 °C in RPBE, though it's unlimited at a lower temperature. Only thresholds tell the two apart, so it may still rise in step with the dose.", "rev-vdW-DF2": 0.0, "r²SCAN+rVV10": 0.0, "optB88-vdW": 0.0, "RPBE": 0.0}, {"member": "AlH(CH3)2", "note": "Any metal from the precursor by itself grows at this compound face's rates, though it would soon cover the face, so such growth may be false. The precursor's carbon has no sink in the model's main runs, so any that stays shuts the face, and limits the growth by assumption. A lack of deposition by the precursor alone, or a window's upper end, is therefore no sign that it's stable. In the other limit, if its carbon can also become graphite with no barrier, which may be too easy, the precursor alone first goes on depositing at 275 °C in rev-vdW-DF2. Only bare C atoms and chains become graphite, so any other fragments can jam the face, and delay that by over 100 K.", "rev-vdW-DF2": 0.0, "r²SCAN+rVV10": 0.0, "optB88-vdW": 0.0, "RPBE": 0.0}, {"member": "AlH3(N(CH3)3)", "note": "Any metal from the precursor by itself grows at this compound face's rates, though it would soon cover the face, so such growth may be false. The precursor's carbon has no sink in the model's main runs, so any that stays shuts the face, and limits the growth by assumption. A lack of deposition by the precursor alone, or a window's upper end, is therefore no sign that it's stable. In the other limit, if its carbon can also become graphite with no barrier, which may be too easy, the precursor alone first goes on depositing at 275 °C in rev-vdW-DF2. Only bare C atoms and chains become graphite, so any other fragments can jam the face, and delay that by over 100 K. In rev-vdW-DF2 at 300 to 400 °C a dose converts or removes nearly all of the main solid in the one layer within reach, so with a deeper reach it might go on.", "rev-vdW-DF2": 0.0, "r²SCAN+rVV10": 0.0, "optB88-vdW": 0.0, "RPBE": 0.0}, {"member": "AlI3 and then H2", "note": "With shared crowding, 75 K. The precursor's own deposition leaves 150 K of rev-vdW-DF2's window if its carbon can also become graphite with no barrier. At 275 °C rev-vdW-DF2 favours solid C after Ir(CH2CHCH2)(CO)3, by 1.91 eV an atom; and C after AlI3, by 1.35 eV an atom. The model keeps such atoms on top, for another dose to remove, so a real film may be less pure, or that solid. Any metal from the precursor by itself grows at this compound face's rates, though it would soon cover the face, so such growth may be false. At 350 to 400 °C in rev-vdW-DF2; 375 to 400 °C in r²SCAN+rVV10; 400 °C in RPBE the deposit rises in step with the precursor's dose, though the precursor alone deposits almost nothing. That run has only the shared steps, and may crowd the precursor's own O, N or Si differently, so either result may be false. The precursor's carbon has no sink in the model's main runs, so any that stays shuts the face, and limits the growth by assumption. A lack of deposition by the precursor alone, or a window's upper end, is therefore no sign that it's stable. In the other limit, if its carbon can also become graphite with no barrier, which may be too easy, the precursor alone first goes on depositing at 275 °C in rev-vdW-DF2. Only bare C atoms and chains become graphite, so any other fragments can jam the face, and delay that by over 100 K. Growth counts as self-limited at 650 °C in optB88-vdW; 625 to 650 °C in RPBE, though it's unlimited at a lower temperature. Only thresholds tell the two apart, so it may still rise in step with the dose.", "rev-vdW-DF2": 200.0, "r²SCAN+rVV10": 175.0}]}]}